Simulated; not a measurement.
{"series": "Defects on a site of Si in 3C-SiC, at the charge -2", "what_changes": "the guest", "about": "These values are gathered from the members' own records, and the series may have further members that aren't given here. A pair of members is compared in the methods that have both. The methods disagree on it if two put it in opposite orders, each by more than any stated margin, and it's otherwise too close to tell if one is within that margin. Signs are counted likewise. A percentage is null where the mean size is within the margin. Agreement between methods doesn't show that they're right.", "quantities": [{"quantity": "the relaxation volume with the Fermi level tied to the valence band's edge, in Å³", "methods_and_checks": ["Plane-wave PAW DFT, from supercells' stresses, with each method on its own lattice. Against measurements, and as a share of their mean size, HSE06 missed the volumes of 12 dopants in Si, Ge, GaAs and diamond by 20% on average, the pressure shifts of 16 levels in Si, Ge, GaAs and InP by 19%, and the traceless dipoles of 6 defects in Si and diamond by 26%, with every clear sign right. Most of those levels' shifts are largely the band's own. No other host was checked, and so no oxide or nitride."], "members": [{"member": "Be on a site of Si", "HSE06": -0.3, "DD-r²SCAN": -0.1, "r²SCAN": -0.4}, {"member": "Mg on a site of Si", "HSE06": 8.2, "DD-r²SCAN": 8.2, "r²SCAN": 8.0}, {"member": "Zn on a site of Si", "HSE06": 6.0, "DD-r²SCAN": 5.9, "r²SCAN": 5.6}], "agreement": {"margin": 0.7, "all methods": {"on_each_member's_sign": {"agree": 2, "disagree": 0, "too_close_to_tell": 1}, "on_each_pair's_order": {"agree": 3, "disagree": 0}}, "DD-r²SCAN against HSE06": {"on_each_member's_sign": {"agree": 2, "disagree": 0, "too_close_to_tell": 1}, "on_each_pair's_order": {"agree": 3, "disagree": 0}, "mean_difference": 0.0333, "mean_absolute_difference_as_percent_of_the_mean_size": 2.1, "mean_absolute_difference_in_changes_between_members_as_percent_of_their_mean_size": 3.5}, "r²SCAN against HSE06": {"on_each_member's_sign": {"agree": 2, "disagree": 0, "too_close_to_tell": 1}, "on_each_pair's_order": {"agree": 3, "disagree": 0}, "mean_difference": -0.233, "mean_absolute_difference_as_percent_of_the_mean_size": 4.8, "mean_absolute_difference_in_changes_between_members_as_percent_of_their_mean_size": 3.5}}}]}